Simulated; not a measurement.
{"material": "I4/mcm Mo₅Ge₃(110) on Pnma Sn₂S₃(001)", "family": "metals on semiconductors and insulators", "design": {"substrate": "Sn2S3", "film": "Mo5Ge3", "fit": 1}, "method": "One abrupt interface between two stoichiometric slabs in vacuum, at 0 K, with the film strained to the substrate. Indices are on the axes of each space group's standard setting. Each crystal was relaxed beforehand in r²SCAN+rVV10 in VASP. The learned potential PET-MAD ranked its faces and endings, and with D3 chose the arrangement, and but for magnetic metals and some other magnets set the film's thinning and inner displacements and each slab's far face, which DFT holds as they are. r²SCAN+rVV10 in our DFT code (PAW, 480 eV, dipole correction) relaxed up to 6 Å on each side of the interface, and the same atoms of each slab alone, for up to three pairs of endings. The values are those of the pair with the highest work of separation less the cost of its two cuts, which is the potential's less what the bare slabs gain in DFT. Band edges are those of the unstrained bulk crystals in HSE06, plus any spin–orbit shift from r²SCAN in VASP, lined up by the atoms' potentials in each slab's middle, and followed to the interface along any field there.", "check_against_measurements": {"summary": "The barriers were compared with published measurements on 249 pairs, whatever face was measured and with a pair's two barriers related by its measured gap, and were 0.45 eV off for electrons and 0.53 for holes (root mean square), with the largest misses on wide gaps. Their differences between two substrates under one metal beat predicting none, though for electrons only narrowly without the gaps of over 5 eV, but those between two metals on one substrate didn't: they were 0.44 eV off against 0.38, though 70% of those measured at 0.2 eV or more had the right sign. The works were compared with those of 62 pairs, mostly from liquid drops on ceramics or glass and then raised by 28% (the median by which the solid metals' calculated surface energies exceed their liquids' measured surface tensions), and were 0.76 J/m² too high on average, most of all on nitrides, SiC and diamond, and their differences were worse than predicting none (1.04 against 0.54 J/m²). The dipole is unchecked. Where two metals' barriers were calculated to differ by 0.65 eV or more, the measured difference was typically a third of that, so a ranking of metals is the calculation's, and may not hold in real contacts. The 25 electron barriers that were calculated at 0.6 eV or less, with 1.5 eV or more for holes, were 0.5 eV too low on average. About a fifth of the library was added after this comparison: most of its magnets, ordered alloys and semimetals, every crystal of over 24 atoms, and those with Pr, Nd or a noble gas. Eleven electron barriers with those metals, seven of them Cr's, were then 0.77 eV off, or 0.43 without Cr on BN, which was 2.2 eV too low. Three more were stopped unfinished.", "properties": {"electron barrier": {"bar": "missed, with an error in a change of substrate of 0.63 eV, against a bar of 0.40 and 1.31 for predicting no change", "least_change_taken_as_resolved": "0.65 eV"}, "hole barrier": {"bar": "missed, with an error in a change of substrate of 0.80 eV, against a bar of 0.40 and 1.71 for predicting no change", "least_change_taken_as_resolved": "0.8 eV"}}, "failed": {"a barrier's change between two metals on one substrate": "an error of 0.44 eV, against a bar of 0.40 and 0.38 for predicting no change", "work of separation": "an error in a change of 1.04 J/m², against a bar of 0.45 and 0.54 for predicting no change"}}, "known_limit": "Against measurements of liquid metals on crystals with a gap, this method's works of separation did worse than predicting no change. They are those of ideal, clean faces, and can be many times the measured ones, above all on diamond, SiC and nitrides.", "warnings": ["Nothing tests how far the two crystals would react in time, or whether this interface could be grown. Other faces, endings or oxygen contents can give very different values."], "caution": "Some of these results are doubtful; see the notes after them.", "substrate": {"formula": "Sn2S3", "space_group": "Pnma", "lattice_lengths_A": [8.954, 3.755, 14.103], "face": "(001)", "cells_in_the_ending": 1, "outer_planes_before_relaxing": "S, Sn at 0.6 Å, S at 1.5 Å, Sn at 2.3 Å", "on_the_relaxed_bare_face": "each element's outermost atom lies at a depth of 0.0 Å for S and 0.7 Å for Sn", "hse06_gap_eV": 1.22, "r2scan_rvv10_gap_without_spin_orbit_coupling_eV": 0.81, "spin_orbit_coupling_included": true, "bare_ionisation_energy_eV": 5.61, "bare_electron_affinity_eV": 4.39}, "film": {"formula": "Mo5Ge3", "space_group": "I4/mcm", "lattice_lengths_A": [9.832, 9.832, 4.953], "face": "(110)", "cells_in_the_ending": 1, "outer_planes_before_relaxing": "Mo₂Ge, Mo₂ at 1.1 Å, Mo₂Ge₂ at 2.4 Å", "on_the_relaxed_bare_face": "each element's outermost atom lies at a depth of 0.0 Å for Ge and 0.4 Å for Mo", "note": "The lattice lengths are the unstrained crystal's, and the bare levels the strained film's.", "bare_work_function_eV": 4.6}, "fit": "2 cells of Mo₅Ge₃(110) on 2 of Sn₂S₃(001), with [1-11] along [010], in 67.3 Å² and 144 atoms; the film is strained by +2.4% and −4.6% in the plane and +1.0% along its normal", "values": {"electron_barrier_eV": 0.75, "hole_barrier_eV": 0.47, "work_of_separation_J_per_m2": 2.15, "shortest_distance_across_A": 2.35, "interface_dipole_eV": -0.54}, "standard_errors": {}, "definitions": {"electron_barrier_eV": "The substrate's conduction edge less the Fermi level.", "hole_barrier_eV": "The Fermi level less the substrate's valence edge.", "work_of_separation_J_per_m2": "The energy to part the interface into two relaxed slabs, with the film still strained.", "shortest_distance_across_A": "The shortest distance between an atom of the substrate and one of the film.", "interface_dipole_eV": "How far joining raises the film's levels against the substrate's, from where a common vacuum level puts them."}, "search": ["the learned potential PET-MAD, with D3's dispersion, relaxed 30 placings of 3 pairs of endings, and has a work of separation of 2.21 J/m² for this one", "Sn₂S₃ ends, before relaxing and in one cell of its face, in S, Sn at 0.6 Å, S at 1.5 Å, Sn at 2.3 Å", "Mo₅Ge₃ ends, before relaxing and in one cell of its face, in Mo₂Ge, Mo₂ at 1.1 Å, Mo₂Ge₂ at 2.4 Å"], "other_endings": ["in the same DFT with Mo₅Ge₃ ending in Ge, Mo₂Ge at 1.1 Å, Mo₂ at 2.1 Å (the cut goes through a plane of Ge₂, and leaves it partly filled, with Ge), which ranks 1.40 J/m² behind: electron barrier 0.34 eV, hole barrier 0.89 eV, dipole +0.14 eV and work of separation 0.67 J/m², with a bare work function of 4.87 eV for Mo₅Ge₃ and Mo–S nearest across (its joined cell's furthest atom, of Sn, moved 0.65 Å)"], "bonding": "shortest distance across 2.35 Å (Ge–S, the film's atom first); contacts within 1.17 times their covalent radii and 0.7 Å of both atoms' shortest: Ge–S 3.0 per nm² at 2.35–2.49 Å, Mo–S 16.4 per nm² at 2.38–2.57 Å, Mo–Sn 3.0 per nm² at 2.89–3.04 Å", "structure": {"cell_A": [[-7.51, 0.0, 0.0], [-3.755, -8.954, 0.0], [0.0, 0.0, 56.0]], "symbols": "S Sn S Sn S S Sn S Sn S S Sn S Sn S S Sn S Sn S S Sn S Sn S S Sn S Sn S S Sn S Sn S S Sn S Sn S S Sn S Sn S S Sn S Sn S S Sn S Sn S S Sn S Sn S S Sn S Sn S S Sn S Sn S S Sn S Sn S S Sn S Sn S Ge Ge Mo Mo Ge Mo Mo Mo Mo Ge Ge Mo Mo Ge Mo Mo Ge Ge Mo Mo Ge Mo Mo Mo Mo Ge Ge Mo Mo Ge Mo Mo Ge Ge Mo Mo Ge Mo Mo Mo Mo Ge Ge Mo Mo Ge Mo Mo Ge Ge Mo Mo Ge Mo Mo Mo Mo Ge Ge Mo Mo Ge Mo Mo", "substrate_atoms": 80, "positions_from_the_learned_potential_A": [[-4.7, -1.91, 7.16], [-6.57, -0.22, 7.87], [-6.58, -4.73, 8.63], [-4.7, -3.11, 9.36], [-4.7, -7.51, 10.14], [-6.57, -1.5, 10.17], [-6.57, -5.93, 10.89], [-4.69, -4.29, 11.65], [-4.69, -8.78, 12.53], [-6.57, -7.04, 13.15], [-6.57, -2.56, 14.22], [-4.69, -4.31, 14.84], [-4.69, -8.78, 15.71], [-6.57, -1.46, 16.48], [-6.57, -5.93, 17.16], [-4.69, -3.02, 17.27], [-4.69, -7.49, 17.94], [-6.57, -0.18, 18.71], [-6.57, -4.65, 19.59], [-4.69, -6.39, 20.2], [-4.69, -1.92, 21.27], [-6.57, -0.17, 21.89], [-6.57, -4.65, 22.76], [-4.69, -3.01, 23.53], [-4.69, -7.5, 24.21], [-6.57, -1.45, 24.32], [-6.57, -5.94, 25.0], [-4.69, -4.3, 25.77], [-4.69, -8.78, 26.64], [-6.57, -7.04, 27.26], [-6.57, -2.56, 28.32], [-4.69, -4.31, 28.94], [-4.7, -8.57, 29.58], [-6.56, -1.15, 30.45], [-6.64, -6.11, 31.58], [-4.7, -3.11, 31.92], [-4.67, -7.74, 32.11], [-6.7, -0.85, 34.97], [-6.62, -4.1, 33.24], [-4.66, -5.92, 34.29], [-0.94, -1.91, 7.16], [-2.82, -0.22, 7.87], [-2.82, -4.73, 8.63], [-8.45, -3.11, 9.36], [-8.45, -7.51, 10.14], [-2.82, -1.5, 10.17], [-2.82, -5.93, 10.89], [-8.45, -4.29, 11.65], [-8.45, -8.78, 12.53], [-10.33, -7.04, 13.15], [-2.82, -2.56, 14.22], [-8.45, -4.31, 14.84], [-8.45, -8.78, 15.71], [-2.82, -1.46, 16.48], [-2.82, -5.93, 17.16], [-8.45, -3.02, 17.27], [-8.45, -7.49, 17.94], [-2.82, -0.18, 18.71], [-2.82, -4.65, 19.59], [-8.45, -6.39, 20.2], [-0.94, -1.92, 21.27], [-2.82, -0.17, 21.89], [-2.82, -4.65, 22.76], [-8.45, -3.01, 23.53], [-8.45, -7.5, 24.21], [-2.82, -1.45, 24.32], [-2.82, -5.94, 25.0], [-8.45, -4.3, 25.77], [-8.45, -8.78, 26.64], [-10.33, -7.04, 27.26], [-2.82, -2.56, 28.32], [-8.45, -4.31, 28.94], [-8.44, -8.56, 29.56], [-2.83, -1.16, 30.45], [-2.8, -6.06, 31.35], [-8.41, -3.0, 31.81], [-8.54, -7.77, 32.12], [-2.69, -0.88, 33.99], [-2.73, -4.18, 33.1], [-8.98, -7.05, 35.1], [-8.19, -4.99, 48.84], [-7.26, -2.75, 48.75], [-4.79, -2.3, 47.63], [-2.21, -3.21, 47.64], [-4.44, -4.99, 47.82], [-9.72, -5.75, 46.66], [-6.67, -4.23, 46.66], [-3.96, -3.88, 45.31], [-3.04, -1.61, 45.31], [-5.75, -1.98, 45.29], [-8.77, -3.52, 45.29], [-6.72, -4.21, 43.92], [-9.67, -5.77, 43.92], [-4.44, -4.99, 42.95], [-2.24, -3.19, 42.88], [-4.77, -2.32, 42.88], [-7.26, -2.75, 41.8], [-8.2, -4.99, 41.8], [-5.71, -4.56, 40.74], [-3.18, -5.43, 40.72], [-3.51, -2.76, 40.69], [-8.74, -3.52, 39.67], [-5.78, -1.97, 39.7], [-3.07, -1.66, 38.34], [-3.97, -3.9, 38.34], [-6.63, -4.2, 38.35], [-9.72, -5.8, 38.31], [-5.81, -2.01, 36.88], [-8.74, -3.49, 37.01], [-3.56, -2.78, 35.93], [-2.98, -5.3, 35.89], [-5.74, -4.55, 35.97], [-6.32, -0.51, 48.84], [-9.14, -7.22, 48.75], [-6.67, -6.78, 47.63], [-4.09, -7.68, 47.64], [-2.56, -0.51, 47.82], [-7.84, -1.28, 46.66], [-8.55, -8.71, 46.66], [-5.84, -8.36, 45.31], [-4.92, -6.09, 45.31], [-7.62, -6.46, 45.29], [-10.65, -8.0, 45.29], [-8.6, -8.69, 43.92], [-7.8, -1.29, 43.92], [-2.56, -0.51, 42.95], [-4.12, -7.66, 42.88], [-6.65, -6.79, 42.88], [-9.14, -7.23, 41.8], [-6.32, -0.51, 41.8], [-3.83, -0.07, 40.73], [-1.31, -0.95, 40.74], [-5.36, -7.21, 40.66], [-10.6, -8.01, 39.66], [-7.65, -6.43, 39.68], [-4.86, -6.18, 38.23], [-5.91, -8.36, 38.37], [-8.58, -8.69, 38.31], [-7.82, -1.24, 38.35], [-7.58, -6.32, 36.91], [-10.55, -8.06, 36.74], [-5.42, -7.39, 35.93], [-1.34, -1.05, 35.99], [-3.81, -0.07, 35.94]], "relaxed_positions_A": [[-4.7, -1.91, 7.16], [-6.57, -0.22, 7.87], [-6.58, -4.73, 8.63], [-4.7, -3.11, 9.36], [-4.7, -7.51, 10.14], [-6.57, -1.5, 10.17], [-6.57, -5.93, 10.89], [-4.69, -4.29, 11.65], [-4.69, -8.78, 12.53], [-6.57, -7.04, 13.15], [-6.57, -2.56, 14.22], [-4.69, -4.31, 14.84], [-4.69, -8.78, 15.71], [-6.57, -1.46, 16.48], [-6.57, -5.93, 17.16], [-4.69, -3.02, 17.27], [-4.69, -7.49, 17.94], [-6.57, -0.18, 18.71], [-6.57, -4.65, 19.59], [-4.69, -6.39, 20.2], [-4.69, -1.92, 21.27], [-6.57, -0.17, 21.89], [-6.57, -4.65, 22.76], [-4.69, -3.01, 23.53], [-4.69, -7.5, 24.21], [-6.57, -1.45, 24.32], [-6.57, -5.94, 25.0], [-4.69, -4.3, 25.77], [-4.69, -8.78, 26.64], [-6.57, -7.04, 27.26], [-6.57, -2.56, 28.32], [-4.69, -4.31, 28.94], [-4.71, -8.57, 29.55], [-6.57, -1.14, 30.45], [-6.65, -6.11, 31.57], [-4.68, -3.24, 31.85], [-4.72, -7.76, 32.08], [-6.76, -0.98, 34.97], [-6.62, -4.1, 33.25], [-4.65, -5.91, 34.26], [-0.94, -1.91, 7.16], [-2.82, -0.22, 7.87], [-2.82, -4.73, 8.63], [-8.45, -3.11, 9.36], [-8.45, -7.51, 10.14], [-2.82, -1.5, 10.17], [-2.82, -5.93, 10.89], [-8.45, -4.29, 11.65], [-8.45, -8.78, 12.53], [-10.33, -7.04, 13.15], [-2.82, -2.56, 14.22], [-8.45, -4.31, 14.84], [-8.45, -8.78, 15.71], [-2.82, -1.46, 16.48], [-2.82, -5.93, 17.16], [-8.45, -3.02, 17.27], [-8.45, -7.49, 17.94], [-2.82, -0.18, 18.71], [-2.82, -4.65, 19.59], [-8.45, -6.39, 20.2], [-0.94, -1.92, 21.27], [-2.82, -0.17, 21.89], [-2.82, -4.65, 22.76], [-8.45, -3.01, 23.53], [-8.45, -7.5, 24.21], [-2.82, -1.45, 24.32], [-2.82, -5.94, 25.0], [-8.45, -4.3, 25.77], [-8.45, -8.78, 26.64], [-10.33, -7.04, 27.26], [-2.82, -2.56, 28.32], [-8.45, -4.31, 28.94], [-8.43, -8.58, 29.52], [-2.82, -1.15, 30.46], [-2.8, -6.17, 31.33], [-8.42, -3.12, 31.76], [-8.5, -7.84, 32.09], [-2.82, -1.17, 34.11], [-2.71, -4.3, 33.07], [-9.05, -7.12, 35.07], [-8.2, -5.02, 48.85], [-7.27, -2.78, 48.76], [-4.8, -2.33, 47.64], [-2.22, -3.24, 47.64], [-4.45, -5.02, 47.83], [-9.73, -5.79, 46.67], [-6.69, -4.26, 46.67], [-3.98, -3.92, 45.32], [-3.05, -1.65, 45.32], [-5.76, -2.02, 45.29], [-8.78, -3.55, 45.3], [-6.73, -4.24, 43.92], [-9.69, -5.8, 43.92], [-4.45, -5.02, 42.96], [-2.25, -3.22, 42.88], [-4.78, -2.35, 42.88], [-7.27, -2.78, 41.81], [-8.21, -5.02, 41.81], [-5.71, -4.58, 40.74], [-3.19, -5.47, 40.73], [-3.51, -2.79, 40.67], [-8.77, -3.57, 39.62], [-5.76, -2.0, 39.69], [-3.07, -1.69, 38.28], [-3.98, -3.92, 38.31], [-6.63, -4.23, 38.33], [-9.73, -5.86, 38.31], [-5.76, -1.98, 36.91], [-8.75, -3.55, 37.02], [-3.57, -2.82, 35.83], [-2.97, -5.36, 35.9], [-5.72, -4.58, 35.96], [-6.33, -0.54, 48.85], [-9.15, -7.26, 48.76], [-6.68, -6.81, 47.64], [-4.1, -7.72, 47.64], [-2.57, -0.55, 47.83], [-7.85, -1.31, 46.67], [-8.56, -8.74, 46.67], [-5.85, -8.39, 45.32], [-4.93, -6.12, 45.32], [-7.63, -6.49, 45.29], [-10.66, -8.03, 45.3], [-8.61, -8.72, 43.92], [-7.81, -1.32, 43.92], [-2.57, -0.54, 42.96], [-4.13, -7.7, 42.88], [-6.66, -6.83, 42.88], [-9.15, -7.26, 41.81], [-6.33, -0.54, 41.81], [-3.85, -0.1, 40.74], [-1.32, -0.99, 40.74], [-5.38, -7.25, 40.66], [-10.62, -8.05, 39.65], [-7.63, -6.43, 39.64], [-4.86, -6.19, 38.26], [-5.9, -8.4, 38.33], [-8.58, -8.68, 38.33], [-7.82, -1.29, 38.36], [-7.6, -6.34, 36.85], [-10.63, -8.16, 36.74], [-5.43, -7.37, 35.92], [-1.38, -1.04, 36.03], [-3.87, -0.09, 36.0]], "largest_force_eV_per_A": 0.079}, "notes_on_the_results": {"warnings": ["The joined cell has rearranged, moving an atom of S in Sn₂S₃ by 2.3 Å, and another search could end elsewhere.", "The crystals have begun to react or mix, and the values include that. These atoms have lost at least half of their shortest bonds to their own crystal, and are bonded to the other: 3 S of Sn₂S₃ (from Sn to Mo)."]}, "run_times": ["structure search with the learned potential PET-MAD and D3 (144 atoms): 513 s on 16 vCPUs (AMD EPYC).", "r²SCAN+rVV10 potentials and edges of a bulk crystal in our DFT code (20 atoms): 20 s on 16 vCPUs (AMD EPYC).", "HSE06 band edges of a bulk crystal in our DFT code (20 atoms): 7 s on 60 vCPUs (AMD EPYC).", "r²SCAN+rVV10 relaxation of a slab in our DFT code, 5 runs (64 to 144 atoms): 56 to 421 s each on 16 vCPUs (AMD EPYC).", "r²SCAN+rVV10 single point of a slab in our DFT code, 2 runs (144 atoms): 264 to 337 s each on 60 vCPUs (AMD EPYC, Intel Xeon).", "r²SCAN+rVV10 single point of a slab in our DFT code, 3 runs (64 to 80 atoms): 51 to 158 s each on 16 vCPUs (AMD EPYC)."]}